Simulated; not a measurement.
{"subject": "Diffusion of H as an interstitial along the coincidence interface of RuAl(110) with Ti-terminated TiN(111)", "series": ["Interstitials diffusing along the coincidence interface of RuAl(110) with Ti-terminated TiN(111), in which the moving element changes", "Diffusion of H as an interstitial along interfaces of RuAl (CsCl type), in which the liner or cap changes"], "method": "Plane-wave PAW r²SCAN, at a cutoff of 510 eV, with no spin–orbit coupling, zero-point energy, tunnelling or entropy. The periodic cell has 303 sites and one defect, 8.9 Å from its images. Its size is fixed, as are the atoms at its second interface, 12.9 Å away through the RuAl and 9.5 Å on the other side. The perfect crystal's cell has 128 sites, and meshes that are about as dense. A learned potential proposed the defect's forms and the hops between them, some of several atoms at once, from 4.5 Å into the RuAl, where heights are negative, to 1.0 Å beyond the interface. The guest wasn't tried on the sites of the TiN or inside that, where it may lie lower. An optimiser of ours then relaxed on r²SCAN's forces the forms that might be lowest, and the forms and saddles of the lowest routes, aiming at 0.03 eV/Å, on 3 k-points and with a Gaussian smearing of 0.25 eV. Those runs had no spin. Hops in which atoms pass from site to site in a ring round the cell, or that take an antisite about half its width from the rest of the defect, were left out. Each relaxed hop was traced from end to end, in steps that move no atom by more than about 0.7 Å, so a short one may have no points but its ends and its top. No frequencies were calculated. Each energy is a single point on 17 k-points, with a search for lower electronic states, extrapolated from a smearing of 0.15 eV. There the program solves a few k-points and interpolates to the rest, and the search's trials take a coarser mesh. The other methods are such single points on r²SCAN's deciding structures, on 17 k-points, scaled to their own volume of RuAl: PBEsol (480 eV, lengths × 0.9975) and RPBE (480 eV, lengths × 1.0131). Lengths, charges and moments are r²SCAN's. A route is a chain of hops that carries H on without end, at least partly along the named direction, and its migration barrier is its highest point over that defect's lowest form. Each migration barrier counts from the lowest state in its own cell, so where the interface binds the mover it can have a higher one than the crystal and still carry more.", "known_errors": "In random cases without a gap, a second search, twice as hard and on another potential, changed the easiest direction's value by 0.03 eV on average (2% of the mean value), and by over 0.1 eV in 4 of 32, and the other direction's by 0.02 eV on average (1% of the mean value), and by over 0.1 eV in 3 of 32. In tests, mostly of metals' grain boundaries, a new search in a cell of about twice the area changed the easiest direction's value by 0.15 eV on average (8% of the mean value), and by over 0.1 eV in 7 of 12, and the other direction's by 0.13 eV on average (6% of the mean value), and by over 0.1 eV in 3 of 11. One ordered boundary or interface at 0 K isn't a real one, which is more disordered and has many routes.", "lab_check": "This sort missed its lab check, of activation energies along wires' interfaces. Differences between liners or caps were off by 0.39 eV, or 128% of their measured size. Real liners and caps are often amorphous, and ours are crystals.", "clean_interface": {"method": "r²SCAN", "surface_cells_of_wire_and_partner": [13, 21], "angle_between_their_shortest_lattice_vectors_deg": 11.3, "wire_strain_percent": 0, "partner_principal_strains_percent": [1.7, -1.2], "wire_thickness_A": 12.9, "partner_thickness_A": 9.5, "wire_atoms_in_a_full_layer": 26, "wire_atoms_added_at_the_interface": 0, "wires_outer_layers": [{"atoms": 26, "spacing_from_the_partners_first_layer_A": 2.29}], "pairs_across_the_interface": {"Al-N": {"shortest_A": 3.57}, "Al-Ti": {"shortest_A": 2.63, "within_3.37_A": {"pairs_per_nm2": 20.8, "mean_A": 2.97}}, "Ru-N": {"shortest_A": 3.34}, "Ru-Ti": {"shortest_A": 2.37, "within_3.67_A": {"pairs_per_nm2": 28.1, "mean_A": 2.94}}}, "work_of_separation_J_m2": 4.7, "work_of_parting_one_layer_within_the_wire_J_m2": 4.18, "found_by": "learned potentials' searches over translations and the number of the wire's formula units, with the lowest forms relaxed in r²SCAN. The orientation and termination were chosen, and the interface was kept sharp."}, "in_the_perfect_crystal": [{"defect": "H as an interstitial", "searched": {"PET-MAD": {"starts": 19, "forms": 1, "paths": 26}, "r²SCAN": {"forms": 1, "paths": 1, "further_tops_looked_at": 5}}, "forms": [{"form": "A", "H": {"neighbours_A": {"Ru": [1.67, 1.67], "Al": [1.84, 1.84]}, "next_atom_beyond_those_A": 2.61, "Voronoi_volume_A3": 7.5, "Bader_charge_e": -0.55}, "over_the_lowest_form_eV": {"r²SCAN": 0.0}}], "main_hops": [{"hop": 1, "between_forms": ["A", "A"], "atoms_that_move_A": [["H", 2.98]], "H_at_the_top": {"neighbours_A": {"Ru": [1.68, 2.09, 2.1], "Al": [1.77, 1.77]}, "next_atom_beyond_those_A": 2.53, "Voronoi_volume_A3": 7.5, "Bader_charge_e": -0.6}, "top_over_its_two_ends_eV": {"r²SCAN": [0.2, 0.2]}, "top_over_the_lowest_form_eV": {"r²SCAN": 0.2}}], "lowest_route_in_any_direction": {"hops_in_a_repeat": 1, "repeat_A": 2.98, "highest_hop": 1, "migration_barrier_eV": {"r²SCAN": 0.2, "PBEsol": 0.19, "RPBE": 0.19}}}], "at_the_interface": [{"defect": "H as an interstitial", "searched": {"PET-MAD": {"starts": 224, "forms": 126, "paths": 865}, "r²SCAN": {"forms": 24, "paths": 18, "further_tops_looked_at": 13}}, "forms": [{"form": "A", "H": {"height_A": 0.3, "neighbours_A": {"Ru": [1.73], "Ti": [1.95, 1.95, 1.96]}, "next_atom_beyond_those_A": 2.57, "Voronoi_volume_A3": 9.3, "Bader_charge_e": -0.57}, "over_the_lowest_form_eV": {"r²SCAN": 0.0}}, {"form": "B", "H": {"height_A": 0.23, "neighbours_A": {"Ru": [1.76], "Ti": [1.96, 1.96, 2.09], "Al": [2.22]}, "next_atom_beyond_those_A": 2.49, "Voronoi_volume_A3": 8.7, "Bader_charge_e": -0.6}, "over_the_lowest_form_eV": {"r²SCAN": 0.02}}, {"form": "C", "H": {"height_A": 0.04, "neighbours_A": {"Ru": [1.76], "Ti": [1.94, 1.97], "Al": [2.06]}, "next_atom_beyond_those_A": 2.34, "Voronoi_volume_A3": 8.9, "Bader_charge_e": -0.64}, "over_the_lowest_form_eV": {"r²SCAN": 0.05}}, {"form": "D", "H": {"height_A": -0.07, "neighbours_A": {"Ru": [1.81, 1.99], "Al": [1.95], "Ti": [1.98, 2.18, 2.27]}, "next_atom_beyond_those_A": 2.89, "Voronoi_volume_A3": 8.4, "Bader_charge_e": -0.62}, "over_the_lowest_form_eV": {"r²SCAN": 0.07}}, {"form": "E", "H": {"height_A": -0.14, "neighbours_A": {"Ru": [1.79, 1.86], "Ti": [2.0, 2.02], "Al": [2.13]}, "next_atom_beyond_those_A": 2.6, "Voronoi_volume_A3": 8.9, "Bader_charge_e": -0.57}, "over_the_lowest_form_eV": {"r²SCAN": 0.11}}, {"form": "F", "H": {"height_A": 0.32, "neighbours_A": {"Ru": [1.71], "Ti": [1.9, 1.99, 1.99], "Al": [2.26]}, "next_atom_beyond_those_A": 2.64, "Voronoi_volume_A3": 8.7, "Bader_charge_e": -0.59}, "over_the_lowest_form_eV": {"r²SCAN": 0.14}}, {"form": "G", "H": {"height_A": 0.54, "neighbours_A": {"Ti": [1.82, 1.84, 1.84], "Al": [1.83]}, "next_atom_beyond_those_A": 2.5, "Voronoi_volume_A3": 8.7, "Bader_charge_e": -0.79}, "over_the_lowest_form_eV": {"r²SCAN": 0.2}}, {"form": "H", "H": {"height_A": -0.16, "neighbours_A": {"Ru": [1.78, 1.79], "Ti": [2.0, 2.1], "Al": [2.22]}, "next_atom_beyond_those_A": 2.58, "Voronoi_volume_A3": 8.6, "Bader_charge_e": -0.46}, "over_the_lowest_form_eV": {"r²SCAN": 0.31}}, {"form": "I", "H": {"height_A": 0.03, "neighbours_A": {"Ru": [1.72], "Al": [1.93], "Ti": [2.04, 2.06, 2.09], "N": [2.29]}, "next_atom_beyond_those_A": 2.61, "Voronoi_volume_A3": 8.5, "Bader_charge_e": -0.65}, "over_the_lowest_form_eV": {"r²SCAN": 0.33}}, {"form": "J", "H": {"height_A": 0.34, "neighbours_A": {"Ru": [1.59], "Ti": [1.94, 1.94, 1.95], "N": [2.08]}, "next_atom_beyond_those_A": 2.7, "Voronoi_volume_A3": 8.5, "Bader_charge_e": -0.48}, "over_the_lowest_form_eV": {"r²SCAN": 0.56}}], "main_hops": [{"hop": 1, "between_forms": ["E", "I"], "atoms_that_move_A": [["H", 1.97]], "H_at_the_top": {"height_A": 0.13, "neighbours_A": {"Ru": [1.62], "Ti": [1.88, 1.91]}, "next_atom_beyond_those_A": 2.31, "Voronoi_volume_A3": 9.1, "Bader_charge_e": -0.51}, "top_over_its_two_ends_eV": {"r²SCAN": [0.48, 0.26]}, "top_over_the_lowest_form_eV": {"r²SCAN": 0.59}}, {"hop": 2, "between_forms": ["G", "H"], "atoms_that_move_A": [["H", 2.17]], "H_at_the_top": {"height_A": 0.21, "neighbours_A": {"Al": [1.74], "Ti": [1.79, 1.85]}, "next_atom_beyond_those_A": 2.15, "Voronoi_volume_A3": 8.9, "Bader_charge_e": -0.8}, "top_over_its_two_ends_eV": {"r²SCAN": [0.42, 0.32]}, "top_over_the_lowest_form_eV": {"r²SCAN": 0.62}}, {"hop": 3, "between_forms": ["C", "D"], "atoms_that_move_A": [["H", 2.49]], "H_at_the_top": {"height_A": 0.3, "neighbours_A": {"Ru": [1.58], "Ti": [1.78, 1.8]}, "next_atom_beyond_those_A": 2.13, "Voronoi_volume_A3": 8.9, "Bader_charge_e": -0.51}, "top_over_its_two_ends_eV": {"r²SCAN": [0.58, 0.56]}, "top_over_the_lowest_form_eV": {"r²SCAN": 0.63}}, {"hop": 4, "between_forms": ["F", "J"], "atoms_that_move_A": [["H", 1.66]], "H_at_the_top": {"height_A": 0.4, "neighbours_A": {"Ru": [1.57], "Ti": [1.76, 1.81], "N": [2.11]}, "next_atom_beyond_those_A": 2.47, "Voronoi_volume_A3": 9.0, "Bader_charge_e": -0.52}, "top_over_its_two_ends_eV": {"r²SCAN": [0.58, 0.16]}, "top_over_the_lowest_form_eV": {"r²SCAN": 0.72}}], "lowest_route_along_[001]": {"hops_in_a_repeat": 18, "repeat_A": {"[001]": 20.88, "[1-10]": 4.22}, "highest_hop": 4, "migration_barrier_eV": {"r²SCAN": 0.72, "PBEsol": 0.69, "RPBE": 0.64}}, "lowest_route_along_[1-10]": {"hops_in_a_repeat": 18, "repeat_A": {"[001]": 20.88, "[1-10]": 4.22}, "highest_hop": 4, "migration_barrier_eV": {"r²SCAN": 0.72, "PBEsol": 0.69, "RPBE": 0.64}}}], "result": {"in the perfect crystal": {"migration_barrier_eV": {"r²SCAN": 0.2, "PBEsol": 0.19, "RPBE": 0.19}}, "along [001]": {"migration_barrier_eV": {"r²SCAN": 0.72, "PBEsol": 0.69, "RPBE": 0.64}}, "along [1-10]": {"migration_barrier_eV": {"r²SCAN": 0.72, "PBEsol": 0.69, "RPBE": 0.64}}, "segregation_energy_eV_negative_if_bound": {"r²SCAN": -0.63, "PBEsol": -0.65, "RPBE": -0.61}, "easiest_top_over_the_lowest_state_in_the_perfect_crystal_eV": {"r²SCAN": 0.09, "PBEsol": 0.04, "RPBE": 0.03}, "easiest_direction_less_the_perfect_crystal_eV": {"r²SCAN": 0.53, "PBEsol": 0.51, "RPBE": 0.44}, "agreement": "The methods agree on the sign. In r²SCAN, PBEsol and RPBE the migration barrier is higher along the interface. They span 0.09 eV, or 17% of the largest.", "with_the_segregation_energy_counted": {"about": "That difference plus the segregation energy is the change in the activation energy of the flux that this defect carries, while it's dilute and in equilibrium with the perfect crystal. A strongly bound one soon fills its sites, and then gains less. Another defect may carry more.", "easiest_direction_less_the_perfect_crystal_eV": {"r²SCAN": -0.1, "PBEsol": -0.15, "RPBE": -0.16}, "agreement": "The methods agree on the sign. In r²SCAN, PBEsol and RPBE that flux has a lower activation energy along the interface. They span 0.06 eV, or 38% of the largest."}, "log10_rates": {"about": "The common logarithm of (kT/h) exp(−E/kT), per second, with that migration barrier as E. The prefactor is assumed, and entropies and correlation are left out, so it may be off by a few powers of ten. It's for a defect that is already there.", "at_100_C": {"easiest direction": {"r²SCAN": 3.2, "PBEsol": 3.6, "RPBE": 4.2, "spread": 1.0}, "perfect crystal": {"r²SCAN": 10.2, "PBEsol": 10.3, "RPBE": 10.3, "spread": 0.1}}, "at_400_C": {"easiest direction": {"r²SCAN": 7.8, "PBEsol": 8.0, "RPBE": 8.4, "spread": 0.6}, "perfect crystal": {"r²SCAN": 11.6, "PBEsol": 11.7, "RPBE": 11.7, "spread": 0.1}}}}, "structures": {"of": "H as an interstitial, at the interface, relaxed in r²SCAN", "cell_A": [[-2.9827, 8.4365, 0.0], [-17.8964, -4.2182, 0.0], [0.049, 0.2962, 22.4024]], "interface_at_z_A": 11.2, "symbols": "Ru Al Ru Al Ru Al Ru Al Ru Al Ru Al Ru Al Ru Al Ru Al Ru Al Ru Al Ru Al Ru Al N N N N N N N N N N N N N N N N N N N N N Ti Ti Ti Ti Ti Ti Ti Ti Ti Ti Ti Ti Ti Ti Ti Ti Ti Ti Ti Ti Ti Ru Al Ru Al Ru Al Ru Al Ru Al Ru Al Ru Al Ru Al Ru Al Ru Al Ru Al Ru Al Ru Al Ru Al Ru Al Ru Al Ru Al Ru Al Ru Al Ru Al Ru Al Ru Al Ru Al Ru Al Ru Al Ru Al Ru Al Ru Al Ru Al Ru Al Ru Al Ru Al Ru Al Ru Al Ru Al Ru Al Ru Al Ru Al Ru Al Ru Al Ru Al Ru Al Ru Al Ru Al Ru Al Ru Al Ru Al Ru Al Ru Al Ru Al Ru Al Ru Al Ru Al Ru Al Ru Al Ru Al Ru Al Ru Al Ru Al Ru Al Ru Al Ru Al Ru Al Ru Al Ru Al Ti Ti Ti Ti Ti Ti Ti Ti Ti Ti Ti Ti Ti Ti Ti Ti Ti Ti Ti Ti Ti N N N N N N N N N N N N N N N N N N N N N Ti Ti Ti Ti Ti Ti Ti Ti Ti Ti Ti Ti Ti Ti Ti Ti Ti Ti Ti Ti Ti N N N N N N N N N N N N N N N N N N N N N Ti Ti Ti Ti Ti Ti Ti Ti Ti Ti Ti Ti Ti Ti Ti Ti Ti Ti Ti Ti Ti H", "lowest_form_A": [[2.46, -3.58, 21.7], [4.03, -1.59, 21.94], [2.43, 0.59, 21.65], [6.95, -5.81, 21.9], [5.5, -3.69, 21.69], [7.13, -1.67, 21.92], [5.54, 0.42, 21.64], [10.02, -5.96, 21.93], [8.54, -3.8, 21.67], [10.15, -1.69, 21.92], [8.69, 0.41, 21.73], [10.09, 2.45, 22.09], [11.52, -3.85, 21.67], [13.08, -1.67, 21.99], [11.71, 0.44, 21.82], [12.99, 2.6, 22.22], [14.39, -3.86, 21.79], [15.88, -1.57, 22.02], [14.58, 0.6, 21.77], [15.89, 2.76, 22.1], [17.24, -3.67, 21.85], [18.79, -1.5, 21.97], [17.43, 0.62, 21.72], [0.96, -1.46, 21.97], [20.23, -3.58, 21.75], [3.88, -5.7, 21.92], [9.23, -0.11, 18.36], [12.22, -0.7, 18.42], [15.25, -1.31, 18.45], [4.32, -1.76, 18.39], [7.28, -2.34, 18.38], [10.26, -2.91, 18.4], [13.26, -3.51, 18.44], [16.29, -4.15, 18.46], [17.26, 0.86, 18.39], [2.36, -3.97, 18.36], [5.34, -4.56, 18.34], [8.31, -5.13, 18.35], [11.27, -5.74, 18.42], [11.25, 2.1, 18.47], [14.26, 1.48, 18.45], [18.28, -1.94, 18.45], [3.39, -6.77, 18.4], [6.34, -7.37, 18.36], [6.27, 0.48, 18.34], [16.31, 3.66, 18.43], [1.38, -1.17, 18.41], [7.88, 1.0, 19.54], [10.84, 0.4, 19.61], [13.87, -0.18, 19.61], [3.0, -0.6, 19.55], [5.92, -1.18, 19.51], [8.88, -1.78, 19.5], [11.91, -2.39, 19.59], [14.98, -3.02, 19.61], [15.96, 1.95, 19.55], [18.94, 1.32, 19.56], [4.02, -3.47, 19.6], [6.99, -4.0, 19.59], [9.95, -4.54, 19.56], [12.9, -5.14, 19.56], [12.93, 2.61, 19.59], [16.93, -0.79, 19.58], [20.0, -1.41, 19.52], [5.09, -6.22, 19.53], [7.98, -6.8, 19.52], [18.03, -3.61, 19.62], [17.98, 4.23, 19.57], [2.45, -1.86, 1.56], [3.96, 0.22, 1.49], [5.43, -6.1, 1.53], [6.97, -4.03, 1.49], [5.48, -1.91, 1.54], [6.99, 0.16, 1.5], [8.45, -6.16, 1.52], [9.97, -4.06, 1.51], [8.49, -1.95, 1.55], [9.99, 0.15, 1.6], [11.45, -6.18, 1.6], [12.92, -4.04, 1.6], [11.46, -1.94, 1.6], [12.98, 0.19, 1.66], [11.44, 2.27, 1.73], [15.86, -4.0, 1.68], [14.42, -1.91, 1.64], [15.91, 0.23, 1.62], [14.42, 2.35, 1.74], [18.83, -3.95, 1.62], [17.37, -1.86, 1.63], [18.85, 0.26, 1.54], [17.37, 2.38, 1.64], [3.92, -8.17, 1.53], [2.43, -6.06, 1.59], [3.94, -3.97, 1.5], [2.47, 0.22, 3.63], [6.95, -6.12, 3.64], [5.45, -4.01, 3.6], [6.96, -1.92, 3.66], [5.46, 0.2, 3.62], [9.94, -6.14, 3.68], [8.46, -4.03, 3.61], [9.95, -1.92, 3.7], [8.45, 0.18, 3.66], [9.93, 2.3, 3.78], [11.44, -4.03, 3.67], [12.93, -1.91, 3.76], [11.44, 0.19, 3.73], [12.92, 2.32, 3.84], [14.4, -4.02, 3.74], [15.9, -1.9, 3.78], [14.42, 0.21, 3.75], [15.91, 2.33, 3.81], [17.38, -4.0, 3.75], [18.87, -1.89, 3.74], [17.39, 0.22, 3.71], [0.98, -1.88, 3.72], [20.37, -3.99, 3.69], [3.96, -6.11, 3.68], [2.46, -4.0, 3.64], [3.96, -1.9, 3.66], [5.46, -6.14, 5.76], [6.95, -4.01, 5.67], [5.44, -1.91, 5.76], [6.94, 0.21, 5.75], [8.45, -6.12, 5.75], [9.94, -4.0, 5.72], [8.43, -1.89, 5.77], [9.92, 0.22, 5.8], [11.42, -6.11, 5.83], [12.92, -4.0, 5.82], [11.42, -1.88, 5.84], [12.91, 0.22, 5.85], [11.41, 2.33, 5.9], [15.9, -4.01, 5.87], [14.41, -1.89, 5.89], [15.91, 0.2, 5.85], [14.41, 2.32, 5.91], [18.89, -4.02, 5.83], [17.39, -1.91, 5.88], [18.88, 0.19, 5.79], [17.41, 2.3, 5.87], [1.0, 0.19, 5.77], [2.48, -6.14, 5.82], [3.95, -4.03, 5.7], [2.48, -1.92, 5.8], [3.97, 0.2, 5.73], [5.44, -4.04, 7.76], [6.89, -1.88, 7.84], [5.46, 0.22, 7.87], [9.94, -6.09, 7.89], [8.43, -3.97, 7.77], [9.88, -1.85, 7.91], [8.41, 0.24, 7.91], [9.9, 2.36, 8.0], [11.42, -3.95, 7.89], [12.88, -1.86, 8.0], [11.38, 0.25, 7.96], [12.9, 2.34, 8.02], [14.4, -3.98, 7.98], [15.9, -1.91, 8.02], [14.39, 0.22, 7.97], [15.92, 2.28, 8.01], [17.42, -4.03, 7.98], [18.92, -1.96, 7.98], [17.41, 0.16, 7.95], [1.02, -1.96, 7.97], [20.41, -4.07, 7.92], [4.01, -6.18, 7.89], [2.49, -4.07, 7.87], [3.96, -1.92, 7.89], [2.5, 0.17, 7.88], [6.98, -6.13, 7.82], [5.34, -2.0, 10.15], [6.85, 0.26, 9.92], [8.5, -6.02, 10.04], [9.86, -3.87, 9.79], [8.21, -1.87, 10.1], [9.77, 0.28, 9.99], [11.38, -5.99, 10.24], [12.88, -3.87, 9.98], [11.23, -1.82, 10.18], [12.79, 0.27, 9.99], [11.37, 2.4, 10.24], [15.95, -4.02, 10.02], [14.37, -1.82, 10.27], [15.88, 0.19, 9.97], [14.41, 2.29, 10.22], [19.02, -4.14, 9.99], [17.49, -1.99, 10.27], [18.95, 0.06, 9.95], [17.45, 2.18, 10.22], [1.12, 0.1, 9.94], [2.67, -6.26, 10.17], [4.02, -4.16, 9.82], [2.49, -2.02, 10.2], [4.04, 0.18, 9.89], [5.64, -6.16, 10.06], [6.91, -3.99, 9.67], [12.93, 2.61, 12.33], [15.9, 2.08, 12.32], [18.88, 1.52, 12.35], [8.02, 1.01, 12.32], [11.04, 0.4, 12.42], [14.0, -0.2, 12.4], [16.93, -0.78, 12.36], [19.84, -1.39, 12.34], [2.98, -0.59, 12.33], [6.06, -1.2, 12.31], [9.08, -1.78, 12.3], [12.05, -2.38, 12.37], [14.93, -3.02, 12.39], [17.82, -3.6, 12.38], [17.82, 4.25, 12.4], [3.96, -3.33, 12.37], [6.98, -3.97, 12.32], [10.03, -4.65, 12.37], [12.96, -5.28, 12.35], [4.88, -6.21, 12.29], [7.92, -6.82, 12.33], [12.64, 0.96, 13.54], [15.6, 0.38, 13.53], [18.54, -0.21, 13.51], [7.7, -0.68, 13.5], [10.69, -1.26, 13.55], [13.65, -1.85, 13.58], [16.57, -2.45, 13.55], [19.51, -3.05, 13.51], [2.66, -2.24, 13.53], [5.66, -2.85, 13.48], [8.67, -3.47, 13.46], [11.65, -4.07, 13.5], [14.6, -4.68, 13.56], [14.58, 3.18, 13.57], [17.56, 2.59, 13.56], [3.61, -5.04, 13.48], [6.61, -5.66, 13.46], [9.64, -6.3, 13.47], [9.66, 1.53, 13.51], [1.64, 0.56, 13.46], [4.67, -0.08, 13.46], [11.31, 2.08, 14.73], [14.26, 1.49, 14.73], [17.24, 0.92, 14.72], [6.32, 0.48, 14.68], [9.32, -0.12, 14.72], [12.31, -0.72, 14.76], [15.28, -1.32, 14.76], [18.24, -1.92, 14.72], [1.35, -1.1, 14.71], [4.34, -1.72, 14.68], [7.34, -2.35, 14.66], [10.32, -2.94, 14.69], [13.27, -3.54, 14.74], [16.24, -4.13, 14.77], [16.25, 3.71, 14.75], [2.31, -3.92, 14.7], [5.31, -4.54, 14.67], [8.31, -5.15, 14.69], [11.3, -5.76, 14.7], [3.32, -6.74, 14.69], [6.29, -7.35, 14.65], [10.96, 0.42, 15.98], [13.94, -0.18, 16.0], [16.92, -0.79, 15.98], [5.99, -1.2, 15.92], [8.97, -1.8, 15.93], [11.95, -2.4, 15.98], [14.93, -2.99, 16.01], [17.91, -3.59, 15.99], [18.91, 1.42, 15.96], [4.0, -3.41, 15.93], [6.98, -4.01, 15.91], [9.96, -4.61, 15.94], [12.95, -5.21, 15.98], [12.94, 2.63, 16.01], [15.92, 2.03, 15.99], [19.9, -1.4, 15.96], [5.0, -6.22, 15.92], [7.97, -6.82, 15.91], [7.97, 1.02, 15.94], [17.92, 4.23, 15.96], [3.0, -0.59, 15.93], [9.61, 1.56, 17.22], [12.58, 0.98, 17.26], [15.58, 0.35, 17.24], [4.65, -0.06, 17.16], [7.61, -0.66, 17.15], [10.61, -1.25, 17.19], [13.61, -1.86, 17.24], [16.61, -2.46, 17.27], [17.61, 2.54, 17.21], [2.68, -2.3, 17.2], [5.66, -2.87, 17.19], [8.62, -3.46, 17.18], [11.6, -4.05, 17.21], [14.6, -4.67, 17.24], [14.62, 3.16, 17.25], [18.57, -0.28, 17.21], [3.67, -5.09, 17.17], [6.66, -5.68, 17.15], [9.64, -6.28, 17.17], [19.59, -3.08, 17.23], [1.68, 0.54, 17.19], [8.35, -5.11, 11.5]], "top_of_the_easiest_route_A": [[2.46, -3.58, 21.7], [4.03, -1.59, 21.94], [2.43, 0.59, 21.65], [6.95, -5.81, 21.9], [5.5, -3.69, 21.69], [7.13, -1.67, 21.92], [5.54, 0.42, 21.64], [10.02, -5.96, 21.93], [8.54, -3.8, 21.67], [10.15, -1.69, 21.92], [8.69, 0.41, 21.73], [10.09, 2.45, 22.09], [11.52, -3.85, 21.67], [13.08, -1.67, 21.99], [11.71, 0.44, 21.82], [12.99, 2.6, 22.22], [14.39, -3.86, 21.79], [15.88, -1.57, 22.02], [14.58, 0.6, 21.77], [15.89, 2.76, 22.1], [17.24, -3.67, 21.85], [18.79, -1.5, 21.97], [17.43, 0.62, 21.72], [0.96, -1.46, 21.97], [20.23, -3.58, 21.75], [3.88, -5.7, 21.92], [9.23, -0.11, 18.36], [12.22, -0.7, 18.42], [15.25, -1.31, 18.45], [4.32, -1.76, 18.39], [7.28, -2.34, 18.38], [10.26, -2.91, 18.4], [13.26, -3.51, 18.44], [16.29, -4.15, 18.46], [17.26, 0.86, 18.39], [2.36, -3.97, 18.36], [5.34, -4.56, 18.34], [8.31, -5.13, 18.35], [11.27, -5.74, 18.42], [11.25, 2.1, 18.47], [14.26, 1.48, 18.45], [18.28, -1.94, 18.45], [3.39, -6.77, 18.4], [6.34, -7.37, 18.36], [6.27, 0.48, 18.34], [16.31, 3.66, 18.43], [1.38, -1.17, 18.41], [7.88, 1.0, 19.54], [10.84, 0.4, 19.61], [13.87, -0.18, 19.61], [3.0, -0.6, 19.55], [5.92, -1.18, 19.51], [8.88, -1.78, 19.5], [11.91, -2.39, 19.59], [14.98, -3.02, 19.61], [15.96, 1.95, 19.55], [18.94, 1.32, 19.56], [4.02, -3.47, 19.6], [6.99, -4.0, 19.59], [9.95, -4.54, 19.56], [12.9, -5.14, 19.56], [12.93, 2.61, 19.59], [16.93, -0.79, 19.58], [20.0, -1.41, 19.52], [5.09, -6.22, 19.53], [7.98, -6.8, 19.52], [18.03, -3.61, 19.62], [17.98, 4.23, 19.57], [2.45, -1.86, 1.56], [3.96, 0.21, 1.49], [5.43, -6.1, 1.53], [6.97, -4.04, 1.49], [5.48, -1.92, 1.54], [6.99, 0.16, 1.5], [8.45, -6.16, 1.52], [9.97, -4.07, 1.5], [8.49, -1.95, 1.55], [9.99, 0.14, 1.59], [11.45, -6.19, 1.6], [12.92, -4.05, 1.6], [11.46, -1.95, 1.59], [12.98, 0.18, 1.66], [11.44, 2.27, 1.73], [15.86, -4.0, 1.67], [14.42, -1.91, 1.64], [15.91, 0.23, 1.62], [14.42, 2.34, 1.74], [18.84, -3.95, 1.62], [17.37, -1.87, 1.63], [18.85, 0.26, 1.54], [17.37, 2.38, 1.64], [3.92, -8.18, 1.53], [2.44, -6.06, 1.58], [3.94, -3.98, 1.5], [2.47, 0.21, 3.63], [6.95, -6.13, 3.64], [5.45, -4.02, 3.6], [6.96, -1.92, 3.65], [5.46, 0.19, 3.62], [9.94, -6.14, 3.68], [8.45, -4.04, 3.61], [9.95, -1.92, 3.7], [8.45, 0.18, 3.66], [9.92, 2.29, 3.77], [11.43, -4.04, 3.67], [12.92, -1.92, 3.75], [11.43, 0.18, 3.72], [12.92, 2.31, 3.83], [14.4, -4.03, 3.74], [15.9, -1.9, 3.77], [14.42, 0.2, 3.75], [15.92, 2.32, 3.8], [17.39, -4.01, 3.75], [18.87, -1.9, 3.73], [17.39, 0.22, 3.7], [0.99, -1.89, 3.72], [20.37, -4.0, 3.69], [3.96, -6.12, 3.68], [2.46, -4.0, 3.64], [3.96, -1.91, 3.66], [5.47, -6.15, 5.76], [6.94, -4.03, 5.67], [5.44, -1.92, 5.76], [6.94, 0.2, 5.75], [8.45, -6.13, 5.76], [9.94, -4.01, 5.72], [8.43, -1.9, 5.77], [9.91, 0.21, 5.8], [11.41, -6.12, 5.83], [12.91, -4.01, 5.81], [11.41, -1.89, 5.82], [12.9, 0.2, 5.84], [11.41, 2.32, 5.89], [15.9, -4.02, 5.86], [14.4, -1.91, 5.86], [15.91, 0.19, 5.84], [14.42, 2.3, 5.9], [18.9, -4.03, 5.83], [17.4, -1.93, 5.86], [18.89, 0.18, 5.79], [17.41, 2.29, 5.86], [1.0, 0.18, 5.77], [2.48, -6.15, 5.82], [3.96, -4.04, 5.7], [2.48, -1.93, 5.8], [3.97, 0.19, 5.73], [5.45, -4.06, 7.77], [6.89, -1.9, 7.85], [5.45, 0.2, 7.86], [9.93, -6.11, 7.9], [8.43, -3.99, 7.77], [9.87, -1.86, 7.9], [8.41, 0.23, 7.91], [9.9, 2.35, 7.99], [11.39, -3.97, 7.89], [12.85, -1.88, 7.95], [11.37, 0.24, 7.95], [12.9, 2.32, 8.01], [14.4, -3.99, 7.96], [15.93, -1.93, 7.97], [14.39, 0.2, 7.94], [15.92, 2.26, 8.0], [17.42, -4.06, 7.98], [18.92, -1.98, 7.98], [17.42, 0.15, 7.94], [1.02, -1.97, 7.97], [20.42, -4.09, 7.93], [4.02, -6.2, 7.89], [2.5, -4.09, 7.88], [3.96, -1.95, 7.89], [2.5, 0.15, 7.88], [6.99, -6.15, 7.83], [5.35, -2.02, 10.15], [6.85, 0.25, 9.92], [8.51, -6.0, 10.12], [9.83, -3.88, 9.8], [8.21, -1.86, 10.09], [9.77, 0.27, 9.99], [11.38, -6.0, 10.23], [12.86, -3.91, 9.95], [11.22, -1.83, 10.17], [12.81, 0.24, 9.99], [11.38, 2.38, 10.24], [15.95, -4.04, 10.01], [14.37, -1.89, 10.05], [15.87, 0.17, 9.95], [14.41, 2.27, 10.22], [19.02, -4.15, 10.0], [17.48, -1.99, 10.26], [18.96, 0.05, 9.95], [17.45, 2.16, 10.22], [1.13, 0.08, 9.94], [2.67, -6.28, 10.17], [4.03, -4.18, 9.82], [2.5, -2.03, 10.2], [4.04, 0.15, 9.89], [5.66, -6.19, 10.06], [6.93, -4.02, 9.7], [12.93, 2.62, 12.33], [15.9, 2.09, 12.32], [18.88, 1.52, 12.34], [8.01, 1.01, 12.32], [11.03, 0.41, 12.41], [13.99, -0.11, 12.48], [16.94, -0.77, 12.37], [19.84, -1.39, 12.34], [2.98, -0.59, 12.34], [6.05, -1.2, 12.3], [9.08, -1.78, 12.3], [12.04, -2.37, 12.37], [14.96, -3.06, 12.43], [17.82, -3.6, 12.38], [17.82, 4.25, 12.4], [3.97, -3.32, 12.37], [6.99, -3.98, 12.32], [10.01, -4.67, 12.35], [12.95, -5.28, 12.35], [4.88, -6.2, 12.29], [7.92, -6.8, 12.3], [12.62, 0.98, 13.56], [15.61, 0.39, 13.54], [18.55, -0.21, 13.51], [7.7, -0.68, 13.5], [10.69, -1.26, 13.55], [13.64, -1.85, 13.6], [16.57, -2.44, 13.56], [19.51, -3.04, 13.52], [2.66, -2.23, 13.53], [5.67, -2.85, 13.47], [8.67, -3.47, 13.44], [11.64, -4.07, 13.49], [14.6, -4.69, 13.57], [14.58, 3.18, 13.58], [17.56, 2.6, 13.56], [3.61, -5.03, 13.48], [6.61, -5.66, 13.45], [9.64, -6.3, 13.47], [9.66, 1.53, 13.51], [1.64, 0.56, 13.46], [4.67, -0.07, 13.46], [11.3, 2.08, 14.73], [14.27, 1.51, 14.75], [17.24, 0.92, 14.72], [6.31, 0.48, 14.67], [9.31, -0.12, 14.72], [12.31, -0.71, 14.77], [15.27, -1.32, 14.77], [18.24, -1.92, 14.72], [1.36, -1.1, 14.71], [4.35, -1.72, 14.68], [7.34, -2.35, 14.66], [10.31, -2.94, 14.69], [13.26, -3.53, 14.75], [16.24, -4.13, 14.78], [16.25, 3.72, 14.75], [2.31, -3.91, 14.7], [5.31, -4.54, 14.67], [8.31, -5.15, 14.67], [11.3, -5.76, 14.7], [3.32, -6.74, 14.69], [6.29, -7.35, 14.64], [10.95, 0.43, 15.98], [13.94, -0.17, 16.01], [16.92, -0.78, 15.99], [5.99, -1.2, 15.92], [8.97, -1.8, 15.93], [11.95, -2.4, 15.98], [14.93, -2.99, 16.01], [17.91, -3.59, 16.0], [18.91, 1.42, 15.96], [4.0, -3.41, 15.93], [6.98, -4.01, 15.91], [9.96, -4.61, 15.93], [12.94, -5.2, 15.98], [12.94, 2.64, 16.01], [15.93, 2.04, 16.0], [19.9, -1.39, 15.96], [5.0, -6.22, 15.92], [7.97, -6.82, 15.91], [7.97, 1.02, 15.93], [17.92, 4.24, 15.96], [3.01, -0.59, 15.93], [9.61, 1.56, 17.22], [12.58, 0.98, 17.26], [15.58, 0.35, 17.24], [4.65, -0.06, 17.15], [7.61, -0.66, 17.15], [10.6, -1.26, 17.19], [13.61, -1.86, 17.25], [16.61, -2.46, 17.27], [17.61, 2.54, 17.21], [2.68, -2.3, 17.2], [5.66, -2.87, 17.19], [8.62, -3.46, 17.18], [11.6, -4.05, 17.22], [14.6, -4.67, 17.24], [14.61, 3.16, 17.25], [18.57, -0.27, 17.21], [3.67, -5.09, 17.17], [6.67, -5.68, 17.14], [9.64, -6.27, 17.17], [19.59, -3.08, 17.23], [1.69, 0.54, 17.19], [14.26, -1.61, 11.6]]}, "run_times": ["search for forms and paths on the learned potential PET-MAD (304 atoms): 13,088 s on 16 vCPUs (Intel Xeon).", "r²SCAN relaxations of forms, paths and saddles in the DFT code, 51 runs (304 atoms): 193 to 4,246 s each on 16 vCPUs (AMD EPYC, Intel Xeon).", "search for forms and paths on the learned potential PET-MAD, 9 runs (129 to 304 atoms): 3 to 672 s each on 8 vCPUs (AMD EPYC).", "r²SCAN single point, with a search for lower electronic states, in the DFT code, 14 runs (304 atoms): 1,092 to 1,918 s each on 32 vCPUs (AMD EPYC, AMD EPYC 9755, Intel Xeon, Intel Xeon 6975P-C).", "PBEsol stresses of the perfect crystal, for its lattice, in the DFT code (2 atoms): 5 s on 16 vCPUs (AMD EPYC).", "PBEsol single point, with a search for lower electronic states, in the DFT code, 5 runs (129 to 304 atoms): 24 to 48 s each on one H100.", "RPBE stresses of the perfect crystal, for its lattice, in the DFT code (2 atoms): 5 s on 16 vCPUs (AMD EPYC).", "RPBE single point, with a search for lower electronic states, in the DFT code, 5 runs (129 to 304 atoms): 21 to 49 s each on one H100.", "r²SCAN single point, with a search for lower electronic states, in the DFT code (303 atoms): 91 s on one H200.", "PBEsol single point, with a search for lower electronic states, in the DFT code, 2 runs (128 to 303 atoms): 22 to 64 s each on one H200.", "RPBE single point, with a search for lower electronic states, in the DFT code, 2 runs (128 to 303 atoms): 21 to 47 s each on one H200.", "r²SCAN relaxations of forms, paths and saddles in the DFT code, 4 runs (129 atoms): 81 to 1,542 s each on 8 vCPUs (AMD EPYC, Intel Xeon).", "r²SCAN single point, with a search for lower electronic states, in the DFT code, 2 runs (129 atoms): 40 to 41 s each on one H100.", "r²SCAN single point, with a search for lower electronic states, in the DFT code (128 atoms): 307 s on 16 vCPUs (AMD EPYC)."]}